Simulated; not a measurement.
{"material": "R-3m YOF(0001) on Immm Na₂PtO₂(010)", "family": "junctions of semiconductors and insulators", "design": {"substrate": "Na2PtO2", "film": "YOF", "fit": 1}, "method": "One abrupt interface between two stoichiometric slabs in vacuum, at 0 K, with the film strained to the substrate. Indices are on the axes of each space group's standard setting. Each crystal was relaxed beforehand in r²SCAN+rVV10 in VASP. The learned potential PET-MAD ranked its faces and endings, and with D3 chose the arrangement, and but for magnetic metals and some other magnets set the film's thinning and inner displacements and each slab's far face, which DFT holds as they are. r²SCAN+rVV10 in our DFT code (PAW, 480 eV, dipole correction) relaxed up to 6 Å on each side of the interface, and the same atoms of each slab alone, for up to three pairs of endings. The values are those of the pair with the highest work of separation less the cost of its two cuts, which is the potential's less what the bare slabs gain in DFT. Band edges are those of the unstrained bulk crystals in HSE06, plus any spin–orbit shift from r²SCAN in VASP, lined up by the atoms' potentials in each slab's middle, and followed to the interface along any field there.", "check_against_measurements": {"summary": "The valence offsets were compared with published measurements on 103 pairs, whatever face was measured, and the conduction offsets on 40, many of them derived from measured gaps. They were 0.91 and 0.93 eV off (root mean square). Half of the valence offsets were within 0.38 eV, but 19 missed by over 1 eV, and the worst by 3.9 eV. Sorted afterwards, those with a face that is said to be made neutral by a partly filled plane, or with a warning of a field, did no better than predicting no change, and those with a gap of over 6 eV were about 1.2 eV off. The work and the dipole are unchecked. About a fifth of the library was added after this comparison: most of its magnets, ordered alloys and semimetals, every crystal of over 24 atoms, and those with Pr, Nd or a noble gas.", "properties": {"valence offset": {"bar": "missed, with a mean error in a change of 0.92 eV, against a bar of 0.35 and 1.76 for predicting no change", "least_change_taken_as_resolved": "0.95 eV"}, "conduction offset": {"bar": "missed, with a mean error in a change of 0.70 eV, against a bar of 0.35 and 1.42 for predicting no change", "least_change_taken_as_resolved": "0.95 eV"}}}, "known_limit": "Our DFT code often warns that a k-mesh, which is shifted off Γ, lacks the crystal's symmetry. For 107 bulk crystals with that warning, the HSE06 gaps were within 0.1 eV of VASP's. Its effect on the slabs is untested.", "warnings": ["Nothing tests how far the two crystals would react in time, or whether this interface could be grown. Other faces, endings or oxygen contents can give very different values."], "caution": "Some of these results are doubtful; see the notes after them.", "substrate": {"formula": "Na2PtO2", "space_group": "Immm", "lattice_lengths_A": [3.136, 4.539, 9.351], "face": "(010)", "cells_in_the_ending": 1, "outer_planes_before_relaxing": "Na₂PtO₂, Na₂PtO₂ at 2.3 Å", "on_the_relaxed_bare_face": "each element's outermost atom lies at a depth of 0.0 Å for Na, 0.0 Å for O and 0.0 Å for Pt", "hse06_gap_eV": 3.19, "r2scan_rvv10_gap_without_spin_orbit_coupling_eV": 1.97, "spin_orbit_coupling_included": true, "bare_ionisation_energy_eV": 4.37, "bare_electron_affinity_eV": 1.18}, "film": {"formula": "YOF", "space_group": "R-3m", "lattice_lengths_A": [3.786, 3.786, 18.832], "face": "(0001)", "cells_in_the_ending": 1, "outer_planes_before_relaxing": "F, Y at 1.0 Å, O at 1.6 Å", "on_the_relaxed_bare_face": "each element's outermost atom lies at a depth of 0.0 Å for F, 1.1 Å for Y and 1.7 Å for O", "note": "The lattice lengths are the unstrained crystal's, and the bare levels the strained film's.", "hse06_gap_eV": 6.66, "r2scan_rvv10_gap_without_spin_orbit_coupling_eV": 5.47, "spin_orbit_coupling_included": true, "bare_ionisation_energy_eV": 7.67, "bare_electron_affinity_eV": 1.01}, "fit": "5 cells of YOF(0001) on 2 of Na₂PtO₂(010), with [10-10] along [100], in 58.6 Å² and 170 atoms; the film is strained by −1.2% and −4.4% in the plane and +2.9% along its normal", "values": {"valence_offset_eV": -2.97, "conduction_offset_eV": 0.5, "work_of_separation_J_per_m2": 0.63, "shortest_distance_across_A": 2.26, "interface_dipole_eV": 0.33, "alignment": "straddling (type I), with the lower conduction edge in Na₂PtO₂ and the higher valence edge in Na₂PtO₂"}, "standard_errors": {}, "definitions": {"valence_offset_eV": "The film's valence edge less the substrate's.", "conduction_offset_eV": "The film's conduction edge less the substrate's.", "work_of_separation_J_per_m2": "The energy to part the interface into two relaxed slabs, with the film still strained.", "shortest_distance_across_A": "The shortest distance between an atom of the substrate and one of the film.", "interface_dipole_eV": "How far joining raises the film's levels against the substrate's, from where a common vacuum level puts them."}, "search": ["the learned potential PET-MAD, with D3's dispersion, relaxed 32 placings, and has a work of separation of 0.85 J/m² for this one", "Na₂PtO₂ ends, before relaxing and in one cell of its face, in Na₂PtO₂, Na₂PtO₂ at 2.3 Å", "YOF ends, before relaxing and in one cell of its face, in F, Y at 1.0 Å, O at 1.6 Å"], "other_endings": [], "bonding": "shortest distance across 2.26 Å (F–Na, the film's atom first); contacts within 1.17 times their covalent radii and 0.7 Å of both atoms' shortest: F–Na 6.8 per nm² at 2.26–2.32 Å, Y–Pt 1.7 per nm² at 3.41 Å", "structure": {"cell_A": [[-6.272, 0.0, 0.0], [-3.136, -9.351, 0.0], [0.0, 0.0, 50.4]], "symbols": "Na Na Pt O O Na Na Pt O O Na Na Pt O O Na Na Pt O O Na Na Pt O O Na Na Pt O O Na Na Pt O O Na Na Pt O O Na Na Pt O O Na Na Pt O O Na Na Pt O O Na Na Pt O O Na Na Pt O O Na Na Pt O O Na Na Pt O O Na Na Pt O O F Y O O Y F F Y O O Y F F Y O O Y F F Y O O Y F F Y O O Y F F Y O O Y F F Y O O Y F F Y O O Y F F Y O O Y F F Y O O Y F F Y O O Y F F Y O O Y F F Y O O Y F F Y O O Y F F Y O O Y F", "substrate_atoms": 80, "positions_from_the_learned_potential_A": [[-4.7, -1.81, 7.12], [-4.7, -7.54, 7.12], [-4.71, -4.68, 7.14], [-3.14, -3.38, 7.1], [-6.27, -5.97, 7.11], [-3.14, -6.29, 9.38], [-6.27, -3.06, 9.38], [-3.14, -0.0, 9.3], [-4.71, -8.04, 9.34], [-4.71, -1.32, 9.34], [-4.7, -1.65, 11.63], [-4.7, -7.71, 11.63], [-4.7, -4.68, 11.63], [-6.27, -3.35, 11.63], [-6.27, -6.0, 11.63], [-3.14, -6.32, 13.9], [-6.27, -3.03, 13.9], [-6.27, -9.35, 13.9], [-4.7, -8.03, 13.9], [-4.7, -1.32, 13.9], [-4.7, -1.65, 16.17], [-4.7, -7.71, 16.17], [-4.7, -4.68, 16.17], [-6.27, -3.35, 16.17], [-6.27, -6.0, 16.17], [-3.13, -6.32, 18.45], [-6.26, -3.03, 18.45], [-6.26, -9.35, 18.38], [-4.7, -8.04, 18.43], [-4.69, -1.31, 18.4], [-4.68, -1.64, 20.65], [-4.68, -7.71, 20.7], [-4.68, -4.67, 20.72], [-3.11, -3.36, 20.72], [-6.25, -5.98, 20.72], [-3.11, -6.47, 23.03], [-6.24, -2.87, 23.05], [-6.24, -9.35, 22.73], [-4.69, -8.05, 22.96], [-4.67, -1.28, 22.84], [-1.57, -1.81, 7.12], [-7.84, -7.54, 7.12], [-1.57, -4.68, 7.14], [-6.27, -3.38, 7.1], [-3.14, -5.97, 7.11], [-6.28, -6.29, 9.38], [-3.14, -3.06, 9.38], [-0.0, -0.0, 9.3], [-7.84, -8.04, 9.34], [-1.57, -1.32, 9.34], [-1.57, -1.65, 11.63], [-7.84, -7.71, 11.63], [-1.57, -4.68, 11.63], [-3.14, -3.35, 11.63], [-3.14, -6.0, 11.63], [-6.27, -6.32, 13.9], [-3.14, -3.03, 13.9], [-3.14, -9.35, 13.9], [-7.84, -8.03, 13.9], [-1.57, -1.32, 13.9], [-1.57, -1.65, 16.17], [-7.84, -7.71, 16.17], [-1.57, -4.68, 16.17], [-3.14, -3.35, 16.17], [-3.14, -6.0, 16.17], [-6.26, -6.32, 18.44], [-3.12, -3.03, 18.45], [-9.4, -9.35, 18.4], [-7.83, -8.04, 18.4], [-1.56, -1.31, 18.43], [-1.55, -1.63, 20.7], [-7.81, -7.71, 20.65], [-7.82, -4.68, 20.72], [-6.26, -3.36, 20.74], [-3.12, -5.98, 20.73], [-6.25, -6.44, 22.98], [-3.12, -2.89, 22.98], [-9.38, -9.34, 22.85], [-7.81, -8.06, 22.84], [-1.55, -1.29, 22.96], [-4.87, -3.7, 43.3], [-5.93, -1.84, 42.18], [-3.82, -1.84, 41.57], [-5.95, -1.84, 39.87], [-3.84, -9.32, 39.27], [-4.89, -3.71, 38.17], [-7.0, -3.71, 36.81], [-4.91, -3.71, 35.72], [-5.93, -1.84, 35.12], [-4.92, -3.71, 33.4], [-5.94, -1.84, 32.8], [-3.84, -1.84, 31.71], [-5.98, -1.82, 30.31], [-3.86, -9.32, 29.24], [-4.94, -3.7, 28.66], [-7.09, -3.72, 26.95], [-4.96, -3.72, 26.42], [-6.02, -2.07, 25.19], [-8.01, -5.57, 43.3], [-2.8, -3.71, 42.18], [-6.95, -3.71, 41.57], [-2.82, -3.71, 39.87], [-3.84, -1.84, 39.27], [-8.03, -5.58, 38.17], [-3.87, -5.58, 36.81], [-8.04, -5.58, 35.72], [-2.8, -3.71, 35.12], [-8.05, -5.58, 33.4], [-2.81, -3.71, 32.8], [-6.98, -3.71, 31.71], [-2.85, -3.7, 30.31], [-3.88, -1.82, 29.24], [-8.07, -5.59, 28.66], [-3.96, -5.57, 26.95], [-8.1, -5.57, 26.42], [-2.92, -3.85, 25.0], [-8.01, -9.31, 43.3], [-2.8, -7.45, 42.18], [-6.95, -7.45, 41.57], [-2.82, -7.45, 39.87], [-3.84, -5.58, 39.27], [-8.03, -9.32, 38.17], [-3.87, -9.32, 36.81], [-8.04, -9.32, 35.72], [-2.8, -7.45, 35.12], [-8.05, -9.32, 33.4], [-2.81, -7.45, 32.8], [-6.98, -7.45, 31.71], [-2.84, -7.46, 30.31], [-3.91, -5.59, 29.28], [-8.02, -9.32, 28.59], [-3.84, -9.32, 26.89], [-8.03, -9.32, 26.25], [-2.89, -7.22, 25.18], [-4.87, -7.44, 43.3], [-5.93, -5.58, 42.18], [-3.82, -5.58, 41.57], [-5.95, -5.58, 39.87], [-6.98, -3.71, 39.27], [-4.89, -7.45, 38.17], [-7.0, -7.45, 36.81], [-4.91, -7.45, 35.72], [-5.93, -5.58, 35.12], [-4.92, -7.45, 33.4], [-5.94, -5.58, 32.8], [-3.84, -5.58, 31.71], [-5.99, -5.59, 30.31], [-7.05, -3.7, 29.28], [-4.91, -7.47, 28.62], [-7.04, -7.42, 26.88], [-4.91, -7.48, 26.34], [-6.05, -5.45, 24.99], [-1.73, -1.83, 43.3], [-5.93, -9.32, 42.18], [-3.82, -9.32, 41.57], [-5.95, -9.32, 39.87], [-6.98, -7.45, 39.27], [-1.75, -1.84, 38.17], [-3.87, -1.84, 36.81], [-1.77, -1.84, 35.72], [-5.93, -9.32, 35.12], [-1.78, -1.84, 33.4], [-5.94, -9.32, 32.8], [-3.84, -9.32, 31.71], [-5.97, -9.32, 30.31], [-7.02, -7.46, 29.24], [-1.77, -1.82, 28.62], [-3.9, -1.87, 26.89], [-1.77, -1.81, 26.34], [-5.94, -9.32, 25.4]], "relaxed_positions_A": [[-4.7, -1.81, 7.12], [-4.7, -7.54, 7.12], [-4.71, -4.68, 7.14], [-3.14, -3.38, 7.1], [-6.27, -5.97, 7.11], [-3.14, -6.29, 9.38], [-6.27, -3.06, 9.38], [-3.14, -0.0, 9.3], [-4.71, -8.04, 9.34], [-4.71, -1.32, 9.34], [-4.7, -1.65, 11.63], [-4.7, -7.71, 11.63], [-4.7, -4.68, 11.63], [-6.27, -3.35, 11.63], [-6.27, -6.0, 11.63], [-3.14, -6.32, 13.9], [-6.27, -3.03, 13.9], [-6.27, -9.35, 13.9], [-4.7, -8.03, 13.9], [-4.7, -1.32, 13.9], [-4.7, -1.65, 16.17], [-4.7, -7.71, 16.17], [-4.7, -4.68, 16.17], [-6.27, -3.35, 16.17], [-6.27, -6.0, 16.17], [-3.14, -6.32, 18.46], [-6.28, -3.03, 18.46], [-6.27, -9.35, 18.42], [-4.7, -8.03, 18.46], [-4.7, -1.32, 18.41], [-4.69, -1.61, 20.66], [-4.71, -7.75, 20.78], [-4.7, -4.67, 20.77], [-3.13, -3.36, 20.74], [-6.26, -5.98, 20.74], [-3.13, -6.46, 22.99], [-6.27, -2.88, 23.0], [-6.28, -9.34, 22.86], [-4.73, -8.02, 23.17], [-4.71, -1.29, 22.86], [-1.57, -1.81, 7.12], [-7.84, -7.54, 7.12], [-1.57, -4.68, 7.14], [-6.27, -3.38, 7.1], [-3.14, -5.97, 7.11], [-6.28, -6.29, 9.38], [-3.14, -3.06, 9.38], [-0.0, -0.0, 9.3], [-7.84, -8.04, 9.34], [-1.57, -1.32, 9.34], [-1.57, -1.65, 11.63], [-7.84, -7.71, 11.63], [-1.57, -4.68, 11.63], [-3.14, -3.35, 11.63], [-3.14, -6.0, 11.63], [-6.27, -6.32, 13.9], [-3.14, -3.03, 13.9], [-3.14, -9.35, 13.9], [-7.84, -8.03, 13.9], [-1.57, -1.32, 13.9], [-1.57, -1.65, 16.17], [-7.84, -7.71, 16.17], [-1.57, -4.68, 16.17], [-3.14, -3.35, 16.17], [-3.14, -6.0, 16.17], [-6.26, -6.32, 18.45], [-3.13, -3.02, 18.45], [-9.41, -9.35, 18.44], [-7.84, -8.03, 18.41], [-1.56, -1.32, 18.46], [-1.57, -1.59, 20.78], [-7.82, -7.74, 20.66], [-7.84, -4.67, 20.77], [-6.27, -3.35, 20.76], [-3.14, -5.99, 20.75], [-6.29, -6.42, 22.96], [-3.16, -2.91, 22.96], [-9.42, -9.34, 23.02], [-7.84, -8.04, 22.87], [-1.59, -1.32, 23.18], [-4.85, -3.71, 43.22], [-5.91, -1.84, 42.1], [-3.8, -1.84, 41.49], [-5.93, -1.84, 39.8], [-3.82, -9.32, 39.2], [-4.87, -3.71, 38.09], [-6.99, -3.71, 36.73], [-4.89, -3.71, 35.64], [-5.92, -1.84, 35.04], [-4.9, -3.71, 33.32], [-5.92, -1.84, 32.72], [-3.83, -1.84, 31.63], [-5.96, -1.82, 30.26], [-3.84, -9.32, 29.14], [-4.91, -3.7, 28.62], [-7.07, -3.72, 26.92], [-4.94, -3.73, 26.37], [-5.99, -2.11, 25.17], [-7.99, -5.58, 43.22], [-2.78, -3.71, 42.1], [-6.94, -3.71, 41.49], [-2.8, -3.71, 39.8], [-3.82, -1.84, 39.2], [-8.01, -5.58, 38.09], [-3.85, -5.58, 36.73], [-8.03, -5.58, 35.64], [-2.78, -3.71, 35.04], [-8.03, -5.58, 33.32], [-2.79, -3.71, 32.72], [-6.96, -3.71, 31.63], [-2.83, -3.7, 30.27], [-3.86, -1.82, 29.15], [-8.05, -5.59, 28.62], [-3.94, -5.58, 26.93], [-8.08, -5.57, 26.37], [-2.89, -3.85, 25.0], [-7.99, -9.32, 43.22], [-2.78, -7.45, 42.1], [-6.94, -7.45, 41.49], [-2.8, -7.45, 39.8], [-3.82, -5.58, 39.2], [-8.01, -9.32, 38.09], [-3.85, -9.32, 36.73], [-8.03, -9.32, 35.64], [-2.78, -7.45, 35.04], [-8.03, -9.32, 33.32], [-2.79, -7.45, 32.72], [-6.96, -7.45, 31.63], [-2.82, -7.47, 30.26], [-3.89, -5.6, 29.2], [-8.01, -9.32, 28.52], [-3.82, -9.32, 26.82], [-8.03, -9.33, 26.13], [-2.85, -7.18, 25.17], [-4.85, -7.45, 43.22], [-5.91, -5.58, 42.1], [-3.8, -5.58, 41.49], [-5.93, -5.58, 39.8], [-6.96, -3.71, 39.2], [-4.87, -7.45, 38.09], [-6.99, -7.45, 36.73], [-4.89, -7.45, 35.64], [-5.92, -5.58, 35.04], [-4.9, -7.45, 33.32], [-5.92, -5.58, 32.72], [-3.83, -5.58, 31.63], [-5.97, -5.6, 30.27], [-7.03, -3.69, 29.2], [-4.89, -7.48, 28.54], [-7.03, -7.42, 26.83], [-4.89, -7.48, 26.22], [-6.03, -5.45, 24.99], [-1.72, -1.84, 43.22], [-5.91, -9.32, 42.1], [-3.8, -9.32, 41.49], [-5.93, -9.32, 39.8], [-6.96, -7.45, 39.2], [-1.74, -1.84, 38.09], [-3.85, -1.84, 36.73], [-1.75, -1.84, 35.64], [-5.92, -9.32, 35.04], [-1.76, -1.84, 33.32], [-5.92, -9.32, 32.72], [-3.83, -9.32, 31.63], [-5.95, -9.32, 30.26], [-7.0, -7.48, 29.15], [-1.75, -1.82, 28.54], [-3.89, -1.88, 26.83], [-1.76, -1.82, 26.21], [-5.93, -9.32, 25.43]], "largest_force_eV_per_A": 0.051}, "notes_on_the_results": {"warnings": ["Alone, the slab of Na₂PtO₂ has states deep in its gap, as a face that isn't fully reconstructed does. Its bare levels, the dipole and the work may therefore be far from a real surface's, and so may the line-up where the crystals hardly bond.", "In the slab of YOF, the elements' potentials have shifted from the bulk's by amounts that differ by 0.29 eV, and their mean places its edges."]}, "run_times": ["structure search with the learned potential PET-MAD and D3 (170 atoms): 199 s on 16 vCPUs (Intel Xeon).", "r²SCAN+rVV10 potentials and edges of a bulk crystal in our DFT code, 2 runs (5 to 6 atoms): 5 to 11 s each on 16 vCPUs (AMD EPYC).", "HSE06 band edges of a bulk crystal in our DFT code, 2 runs (5 to 6 atoms): 7 to 9 s each on 16 vCPUs (AMD EPYC).", "r²SCAN+rVV10 relaxation of a slab in our DFT code, 3 runs (80 to 170 atoms): 105 to 944 s each on 16 vCPUs (Intel Xeon).", "r²SCAN+rVV10 single point of a slab in our DFT code, 3 runs (80 to 170 atoms): 66 to 167 s each on 16 vCPUs (Intel Xeon)."]}